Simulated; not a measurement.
{"film": "amorphous Ga–Zn oxide (Ga:Zn = 2:1)", "defect": "an oxygen vacancy", "series": "Oxygen vacancies in amorphous Ga–Zn oxide (Ga:Zn = 2:1), from site to site", "method": "Plane-wave PAW DFT in our DFT code, at the one k-point (¼, ¼, ¼) and at the film's own fixed lattice. r²SCAN found the structures, with the middle of a smooth cutoff at 330 eV in the searches and then at 540 eV. HSE06, DD-PBE0 and HISS are single points at those structures, at 510 eV. DD-PBE0 has 1/ε∞ = 0.313 of exact exchange, by the film's calculated ε∞, and HISS is a double range-separated hybrid. An even number of electrons was relaxed without spin, and then tested for a lower magnetic state in r²SCAN, but in the hybrids only at saddles with a narrow gap. \"HSE06, relaxed\" is no single point, but has each structure converged again in HSE06. At each charge DFT relaxed starting structures about the site, and for a full shell that stayed there a learned potential proposed more. The lowest form at the site was taken, which needn't be the lowest in the cell. Where hops were searched, it then settled, step by step, into any lower minimum that it reaches with its electrons kept, either over less than 0.2 eV or, if that minimum is no hop away, by a way no higher than its lowest hop. Values are for the settled form unless they say otherwise. A vacancy lies at that O site of the perfect film which is left over when all O are matched to those by the least movement, so it can move while trapped electrons stay on some of the same metals. An ionised one often settles at another site, and its main level then includes that move. Annealing, which wasn't done, would let an ionised one find lower sites and the glass close up further about it, and so raise its levels. A hop moves an O or H by over 1.5 Å to another site, or changes what an H is bonded to. It keeps any trapped electrons at every minimum and saddle on its way, and in r²SCAN has a barrier back of at least 0.15 eV. Its barrier is r²SCAN's highest saddle over the start, with no zero-point energy or correction for images. Where it has several, those within 0.1 eV of that one were tested too, and some lower ones, as where its prefactor is large. Its rate adds the waiting time over any of them that lengthens the wait by a quarter or more in some method. An untested one may still be the slowest. A rate is along that one way, and counts no time in any minimum but the start. A hop's end may fall further. A single hop may be undone, so these aren't the activation energies of diffusion. Climbing-image nudged elastic bands (NEBs) ran towards the likeliest neighbouring minima. A saddle was sought at each hump, and any that converged was relaxed down both sides, until saddles, or NEBs with no hump, joined the two ends, or a few rounds had run. The lowest hops found are given, with each sort of end in turn. Rates are from harmonic transition-state theory with quantum modes and no thermal expansion, times Skodje and Truhlar's tunnelling factor for a parabolic barrier. A prefactor is one saddle's rate divided by exp(−barrier/kT), so it includes the zero-point energy, which the barrier leaves out. Every method's rate has r²SCAN's prefactor, in which any other mode within 15 cm⁻¹ of zero counts as 15. The modes are the whole cell's, at the lower cutoff. Structures and charges are r²SCAN's. In, Ga and Zn count as bonded to O within 2.65, 2.35 and 2.5 Å, and to H within 2.45, 2.2 and 2.25. A bond to O is broken or made if it passes that by 0.15 Å on both sides. Coordinates are in Å from the O, the vacant site, the H or the middle of two H.", "film's_making": "The film is modelled by 8 cubic, periodic and stoichiometric cells of 168 atoms, with no surface and no hydrogen of their own. A learned potential cooled each from a melt, at 10 K/ps from 1,900 to 700 K, at no pressure. r²SCAN relaxed the cells to zero pressure, though a cube keeps a shear stress of about 1 GPa, and aged them: it put a vacancy (neutral, and +2) or a proton at each O, or a hydride beside each metal atom, relaxed, undid that and relaxed again, and kept any form that was over 0.04 eV lower with no O–O or metal–metal bond. A wider search can still find lower ones. A sputtered or ALD film isn't made so, and its structure may differ.", "known_errors": "At 34 sites r²SCAN's search was repeated with twice the effort and another seed. Of their 50 lowest barriers, 37 stayed within 0.05 eV. The rest moved by a median of 24%, and three several-fold, mostly as the defect began in another form. At the full cutoff and with opposite finite differences, 12 hops' r²SCAN prefactors moved by 0.08 of a decade (root mean square; 20%), but the harmonic approximation itself wasn't tested. Converged again in cells eight times as large, in r²SCAN at the lower cutoff, 61 barriers moved by 0.10 eV (root mean square; 12% of their mean), and most where the defect rearranges the film widely. Nine more had saddles whose filled level lay over r²SCAN's conduction edge or within 0.3 eV of it, and at least four of those ionised. Even with their electrons kept at the defect, the nine fell by 25% on average (17% in HSE06 at those structures), and two by over 75%. At the same structures, 31 r²SCAN barriers differed in VASP by 0.05 eV (root mean square; 6%). Against the RPA at the same structures, 36 barriers of defects with H were on average 12% lower in r²SCAN, and 7 to 8% in HSE06 and DD-PBE0, while HISS's scattered by 12%. For 24 of bare vacancies, the root mean square difference was 5% in HSE06 and DD-PBE0, 10% in r²SCAN and 14% in HISS. ", "lab_check": "We found no measured barrier or rate that is known to be this defect's, so these values are unchecked. Models of films' anneals and transistors' drift that were built on like calculations have missed their tests against measurements.", "cell": {"atoms": "Ga48 Zn24 O96", "side_Å": 12.69, "film's_density_g/cm³": 5.08}, "site": "cell 3, site 101 (Ga3), an O that was chosen at random, apart from its cell's others", "charges": [{"charge": "+2", "start": {"vacant_O_site_in_the_perfect_film,_which_isn't_the_chosen_one": {"its_metals_(and_how_many_O_each_has)": "Ga at 1.91 Å (4 O), Ga at 2.03 Å (5 O), Zn at 2.06 Å (4 O), Ga at 2.10 Å (5 O)", "Bader_charge_e": -1.33, "electron's_potential_energy_over_the_mean_at_O_eV": 0.11}}, "search": "29 relaxations at neighbouring places, 77 NEBs and 74 saddles", "hops": [{"hop": "the vacancy moves", "saddles_on_the_way": 4, "film's_change": {"furthest_move": "O by 3.35 Å", "move_over_0.5_Å": "4 O, 2 Ga and 4 Zn", "bonds_broken": "3 Ga–O and 5 Zn–O", "bonds_made": "4 Ga–O and 4 Zn–O"}, "saddle": {"its_unstable_mode_moves_most": "O", "moving_O's_metals": "Ga at 1.90 Å (4 O), Zn at 1.96 Å (5 O), Zn at 2.18 Å (4 O)", "atoms_within_3.5_Å_of_the_moving_O_xyz": "O 0.00 0.00 0.00; Ga 1.25 -0.73 -1.24; Zn -0.90 1.73 0.15; Zn -0.95 -1.96 -0.13; Ga -0.32 -0.36 2.34; O 0.94 -2.31 -0.37; O -1.83 -1.24 1.44; Zn 1.91 1.76 1.13; O 1.86 0.81 -1.99; O 0.82 2.82 -0.14; O 1.13 0.80 2.63; O -1.06 2.07 -1.97; O -2.91 1.42 0.59; Ga 1.00 2.47 -2.01; Ga -3.36 -0.35 0.84", "imaginary_wavenumber_cm⁻¹": 90}, "end": {"metals_about_the_emptied_site": "Ga2Zn"}, "end_over_the_start_eV": {"r²SCAN": -0.75, "HSE06": -0.83, "DD-PBE0": -0.91, "HISS": -1.01, "HSE06, relaxed": -0.84}, "barrier_eV": {"r²SCAN": 0.85, "HSE06": 0.81, "DD-PBE0": 0.78, "HISS": 0.72, "HSE06, relaxed": 0.82}, "barrier's_range_across_methods": {"eV": 0.13, "percent_of_their_mean": 17}, "repeats": [{"method": "Exact exchange with RPA correlation in our DFT code, on r²SCAN's orbitals, with a screening cutoff of 200 eV and at the same k-point and structures. The program warns of so coarse a mesh, but in one InGaZnO₄ cell a 2×2×2 one moved a level and two barriers by under 0.01 eV (about 1% of a barrier).", "barrier_eV": 0.89}], "zero-point_change_eV": 0.03, "rates": {"100 °C": {"prefactor_THz": 0.12, "log10_of_the_rate_per_second": {"r²SCAN": -0.4, "HSE06": 0.1, "DD-PBE0": 0.5, "HISS": 1.4, "HSE06, relaxed": 0.1}, "range_in_decades": 1.8}, "250 °C": {"prefactor_THz": 0.15, "log10_of_the_rate_per_second": {"r²SCAN": 3.0, "HSE06": 3.3, "DD-PBE0": 3.6, "HISS": 4.2, "HSE06, relaxed": 3.3}, "range_in_decades": 1.3}, "400 °C": {"prefactor_THz": 0.16, "log10_of_the_rate_per_second": {"r²SCAN": 4.8, "HSE06": 5.1, "DD-PBE0": 5.3, "HISS": 5.8, "HSE06, relaxed": 5.1}, "range_in_decades": 1.0}}}, {"hop": "the vacancy moves", "saddles_on_the_way": 3, "film's_change": {"furthest_move": "O by 2.75 Å", "move_over_0.5_Å": "4 O, 1 Zn and 3 Ga", "bonds_broken": "3 Ga–O and 1 Zn–O", "bonds_made": "4 Ga–O and 1 Zn–O"}, "saddle": {"its_unstable_mode_moves_most": "O", "moving_O's_metals": "Ga at 1.72 Å (3 O), Zn at 1.76 Å (3 O)", "atoms_within_3.5_Å_of_the_moving_O_xyz": "O 0.00 0.00 0.00; Ga 0.32 1.50 0.77; Zn -1.43 -1.01 0.20; O 1.58 0.15 -2.13; O -0.53 -2.55 -0.77; O 1.13 2.53 -0.45; Ga -0.05 0.50 -2.86; O -0.36 2.03 2.34; O -1.49 -0.75 -2.91; O 3.03 -1.10 1.02; O -3.20 -1.33 0.06; Zn 2.48 1.79 -1.65", "imaginary_wavenumber_cm⁻¹": 138}, "end": {"metals_about_the_emptied_site": "Ga2Zn"}, "end_over_the_start_eV": {"r²SCAN": 0.01, "HSE06": -0.09, "DD-PBE0": -0.2, "HISS": -0.31, "HSE06, relaxed": -0.08}, "barrier_eV": {"r²SCAN": 0.94, "HSE06": 0.85, "DD-PBE0": 0.76, "HISS": 0.6, "HSE06, relaxed": 0.85}, "barrier's_range_across_methods": {"eV": 0.34, "percent_of_their_mean": 43}, "zero-point_change_eV": 0.08, "rates": {"100 °C": {"prefactor_THz": 0.13, "log10_of_the_rate_per_second": {"r²SCAN": -1.6, "HSE06": -0.3, "DD-PBE0": 0.9, "HISS": 3.1, "HSE06, relaxed": -0.4}, "range_in_decades": 4.7}, "250 °C": {"prefactor_THz": 0.21, "log10_of_the_rate_per_second": {"r²SCAN": 2.3, "HSE06": 3.2, "DD-PBE0": 4.0, "HISS": 5.6, "HSE06, relaxed": 3.1}, "range_in_decades": 3.3}, "400 °C": {"prefactor_THz": 0.27, "log10_of_the_rate_per_second": {"r²SCAN": 4.4, "HSE06": 5.1, "DD-PBE0": 5.8, "HISS": 7.0, "HSE06, relaxed": 5.0}, "range_in_decades": 2.6}}}, {"hop": "the vacancy moves", "saddles_on_the_way": 2, "film's_change": {"furthest_move": "O by 2.20 Å", "move_over_0.5_Å": "1 O, 3 Ga and 1 Zn", "bonds_broken": "1 Ga–O and 2 Zn–O", "bonds_made": "3 Ga–O and 1 Zn–O"}, "saddle": {"its_unstable_mode_moves_most": "O", "moving_O's_metals": "Ga at 1.78 Å (4 O), Ga at 1.79 Å (4 O)", "atoms_within_3.5_Å_of_the_moving_O_xyz": "O 0.00 0.00 0.00; Ga 0.61 -1.30 -1.05; Ga -1.43 1.07 -0.12; O 2.07 0.77 1.47; O -0.86 2.10 1.37; Ga 1.12 -0.38 2.42; O 2.15 -1.69 -0.14; O -2.75 -0.19 -0.47; Ga 1.18 2.41 1.15; O -0.85 -2.54 -1.26; O 0.75 3.03 -0.68; Zn 3.28 -0.01 0.12; O 0.96 -1.20 -2.90; Zn -0.59 -2.76 1.93; O 2.86 0.83 -1.79", "imaginary_wavenumber_cm⁻¹": 101}, "end": {"metals_about_the_emptied_site": "Ga2Zn2"}, "end_over_the_start_eV": {"r²SCAN": 0.75, "HSE06": 0.73, "DD-PBE0": 0.73, "HISS": 0.73, "HSE06, relaxed": 0.73}, "barrier_eV": {"r²SCAN": 1.01, "HSE06": 0.97, "DD-PBE0": 0.96, "HISS": 0.91, "HSE06, relaxed": 0.98}, "barrier's_range_across_methods": {"eV": 0.1, "percent_of_their_mean": 10}, "zero-point_change_eV": 0.03, "rates": {"100 °C": {"prefactor_THz": 0.75, "log10_of_the_rate_per_second": {"r²SCAN": -1.8, "HSE06": -1.3, "DD-PBE0": -1.0, "HISS": -0.5, "HSE06, relaxed": -1.3}, "range_in_decades": 1.3}, "250 °C": {"prefactor_THz": 0.94, "log10_of_the_rate_per_second": {"r²SCAN": 2.2, "HSE06": 2.6, "DD-PBE0": 2.8, "HISS": 3.2, "HSE06, relaxed": 2.6}, "range_in_decades": 0.9}, "400 °C": {"prefactor_THz": 1.0, "log10_of_the_rate_per_second": {"r²SCAN": 4.4, "HSE06": 4.7, "DD-PBE0": 4.9, "HISS": 5.2, "HSE06, relaxed": 4.7}, "range_in_decades": 0.7}}}, {"hop": "the vacancy moves", "saddles_on_the_way": 6, "at_the_highest": "a rearrangement on the way", "film's_change": {"furthest_move": "O by 2.02 Å", "move_over_0.5_Å": "26 O, 13 Ga and 10 Zn", "bonds_broken": "8 Ga–O and 12 Zn–O", "bonds_made": "7 Ga–O and 8 Zn–O"}, "saddle": {"its_unstable_mode_moves_most": "Ga", "moving_O's_metals": "Ga at 1.85 Å (4 O), Ga at 1.85 Å (4 O), Zn at 2.41 Å (5 O)", "atoms_within_3.5_Å_of_the_moving_O_xyz": "O 0.00 0.00 0.00; Ga 1.11 1.02 -1.08; Ga 0.06 -1.73 -0.67; Zn -0.84 -0.99 2.03; O 0.12 -2.59 0.88; Ga 1.10 1.17 2.22; O 2.75 0.53 -0.38; O -2.45 0.49 -1.35; O 0.86 -0.52 2.76; O 0.10 2.47 -1.66; O 1.51 -1.91 -1.82; O -1.44 -2.17 -1.69; Zn -3.18 -0.21 0.28; O 1.85 2.37 1.14; O 1.20 0.59 -3.01; O -2.50 -1.60 1.44; Ga -1.88 -0.68 -2.84", "imaginary_wavenumber_cm⁻¹": 49}, "end": {"metals_about_the_emptied_site": "Ga2Zn"}, "end_over_the_start_eV": {"r²SCAN": 1.03, "HSE06": 1.11, "DD-PBE0": 1.15, "HISS": 1.19, "HSE06, relaxed": 1.11}, "barrier_eV": {"r²SCAN": 1.24, "HSE06": 1.27, "DD-PBE0": 1.26, "HISS": 1.21, "HSE06, relaxed": 1.28}, "barrier's_range_across_methods": {"eV": 0.07, "percent_of_their_mean": 6}, "zero-point_change_eV": 0.03, "rates": {"100 °C": {"prefactor_THz": 1.5, "log10_of_the_rate_per_second": {"r²SCAN": -4.6, "HSE06": -5.0, "DD-PBE0": -4.8, "HISS": -4.1, "HSE06, relaxed": -5.1}, "range_in_decades": 1.0}, "250 °C": {"prefactor_THz": 1.8, "log10_of_the_rate_per_second": {"r²SCAN": 0.3, "HSE06": 0.0, "DD-PBE0": 0.1, "HISS": 0.6, "HSE06, relaxed": -0.1}, "range_in_decades": 0.7}, "400 °C": {"prefactor_THz": 2.0, "log10_of_the_rate_per_second": {"r²SCAN": 3.0, "HSE06": 2.8, "DD-PBE0": 2.9, "HISS": 3.3, "HSE06, relaxed": 2.7}, "range_in_decades": 0.6}}, "notes": ["In HISS there is little or no barrier back, so the end wouldn't last."]}]}, {"charge": "0", "start": {"vacant_O_site_in_the_perfect_film": {"its_metals_(and_how_many_O_each_has)": "Ga at 1.85 Å (4 O), Ga at 1.87 Å (4 O), Ga at 1.97 Å (5 O)", "Bader_charge_e": -1.32, "electron's_potential_energy_over_the_mean_at_O_eV": -0.68}, "trapped_electrons": {"in_a_bond_whose_level_is_mixed_with_r²SCAN's_highest_valence_state,_or_lies_under_it": "Ga with 3 O (and gains 0.71 e), Ga with 4 O (and gains 0.51 e)", "closest_of_those_metals": "Ga–Ga at 2.46 Å, against 3.08 in the perfect film"}}, "search": "14 relaxations at neighbouring places, 25 NEBs and 27 saddles", "ionising": "It can give electrons to the conduction band. In r²SCAN the lowest such way found has its top 1.00 eV over the start. That is only an upper bound, and has no rate, since the band lies well over its true edge at this k-point. That way is lower than any hop that was found at this charge, so in r²SCAN it would probably ionise first.", "hops": [{"hop": "the vacancy moves", "saddles_on_the_way": 1, "film's_change": {"furthest_move": "O by 1.97 Å", "move_over_0.5_Å": "3 O and 3 Ga", "bonds_broken": "4 Ga–O", "bonds_made": "3 Ga–O"}, "saddle": {"its_unstable_mode_moves_most": "O", "moving_O's_metals": "Ga at 1.78 Å (4 O), Ga at 1.89 Å (3 O)", "atoms_within_3.5_Å_of_the_moving_O_xyz": "O 0.00 0.00 0.00; Ga -0.45 0.07 -1.72; Ga 1.45 -0.96 0.72; Ga 1.93 1.44 0.60; Zn -1.86 1.00 1.91; O -0.81 1.91 -2.13; O -1.37 2.55 0.84; O 0.79 -0.64 -2.84; O -2.19 -0.63 -1.98; O 0.83 -2.67 1.25; O -0.92 -0.37 2.91; O 2.36 1.32 -1.53; O 2.62 -1.50 -0.79; O -3.04 -0.16 0.77; O 0.92 2.08 2.31; Ga -2.02 2.56 -0.85; Ga 2.54 -0.38 -2.25; O 1.37 3.18 -0.06", "imaginary_wavenumber_cm⁻¹": 126}, "end": {"trapped_electrons": {"in_a_bond_whose_level_is_mixed_with_r²SCAN's_highest_valence_state,_or_lies_under_it": "Ga with 3 O (and gains 0.59 e), Ga with 3 O (and gains 0.62 e)", "closest_of_those_metals": "Ga–Ga at 2.47 Å, against 3.19 in the perfect film"}, "metals_about_the_emptied_site": "Ga2Zn"}, "end_over_the_start_eV": {"r²SCAN": -0.86, "HSE06": -0.84, "DD-PBE0": -0.81, "HISS": -0.78, "HSE06, relaxed": -0.84}, "barrier_eV": {"r²SCAN": 1.32, "HSE06": 1.46, "DD-PBE0": 1.56, "HISS": 1.72, "HSE06, relaxed": 1.46}, "barrier's_range_across_methods": {"eV": 0.4, "percent_of_their_mean": 27}, "repeats": [{"method": "Exact exchange with RPA correlation in our DFT code, on r²SCAN's orbitals, with a screening cutoff of 200 eV and at the same k-point and structures. The program warns of so coarse a mesh, but in one InGaZnO₄ cell a 2×2×2 one moved a level and two barriers by under 0.01 eV (about 1% of a barrier).", "barrier_eV": 1.51}], "zero-point_change_eV": -0.06, "rates": {"100 °C": {"prefactor_THz": 77.0, "log10_of_the_rate_per_second": {"r²SCAN": -3.9, "HSE06": -5.8, "DD-PBE0": -7.2, "HISS": -9.4, "HSE06, relaxed": -5.9}, "range_in_decades": 5.5}, "250 °C": {"prefactor_THz": 61.0, "log10_of_the_rate_per_second": {"r²SCAN": 1.1, "HSE06": -0.3, "DD-PBE0": -1.3, "HISS": -2.8, "HSE06, relaxed": -0.3}, "range_in_decades": 3.9}, "400 °C": {"prefactor_THz": 56.0, "log10_of_the_rate_per_second": {"r²SCAN": 3.9, "HSE06": 2.8, "DD-PBE0": 2.0, "HISS": 0.9, "HSE06, relaxed": 2.8}, "range_in_decades": 3.0}}}]}], "note_on_the_runs": "A run of rough relaxations has up to four, with the time of all and the steps of the longest.", "run_times": ["rough r²SCAN relaxations of a search, in our DFT code, 15 runs (167 atoms): 158 to 2,036 s each on 4 vCPUs (AMD EPYC, Intel Xeon).", "rough r²SCAN bands, with their saddles and descents, in our DFT code, 68 runs (167 atoms): 171 to 9,554 s each on 4 vCPUs (AMD EPYC, Intel Xeon).", "rough r²SCAN bands, with their saddles and descents, in our DFT code, 18 runs (167 atoms): 15 to 71 s each on one H100.", "rough r²SCAN bands, with their saddles and descents, in our DFT code, 16 runs (167 atoms): 360 to 1,885 s each on 8 vCPUs (AMD EPYC, AMD EPYC 9755, Intel Xeon).", "r²SCAN saddle search and single point, in our DFT code, 5 runs (167 atoms): 13 to 18 s each on one H100.", "r²SCAN saddle search and single point, in our DFT code (167 atoms): 240 s on 8 vCPUs (AMD EPYC).", "single points in HSE06, DD-PBE0, HISS, with the search for lower states, in our DFT code, 9 runs (167 atoms): 36 to 99 s each on one H100.", "HSE06 saddle search and single point, in our DFT code, 3 runs (167 atoms): 25 to 30 s each on one H100.", "r²SCAN relaxation and single point, in our DFT code (167 atoms): 199 s on 8 vCPUs (AMD EPYC).", "HSE06 relaxation and single point, in our DFT code, 2 runs (167 atoms): 20 to 27 s each on one H100.", "the whole cell's rough r²SCAN force constants, by finite differences, in our DFT code, 9 runs (167 atoms): 148 to 184 s each on one H100.", "HSE06 saddle search and single point, in our DFT code, 2 runs (167 atoms): 1,024 to 1,389 s each on 16 vCPUs (AMD EPYC 9755).", "r²SCAN relaxation and single point, in our DFT code, 4 runs (167 atoms): 12 to 20 s each on one H100.", "HSE06 relaxation and single point, in our DFT code, 3 runs (167 atoms): 730 to 963 s each on 16 vCPUs (AMD EPYC 9755).", "single points in HSE06, DD-PBE0, HISS, with the search for lower states, in our DFT code (167 atoms): 1,437 s on 16 vCPUs (AMD EPYC 9755).", "single point with r²SCAN, then the RPA, in our DFT code, 4 runs (167 atoms): 81 to 90 s each on one H100.", "single points in r²SCAN, HSE06, DD-PBE0, HISS, with the search for lower states, in our DFT code, 4 runs (167 atoms): 39 to 68 s each on one H100."]}